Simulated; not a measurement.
{"formula": "PrCm5N6", "space_group": "C2/m", "property": "magnetic ground state among collinear orders", "method": {"name": "r²SCAN", "program": "our DFT code", "known_error": "On compounds of Ce, Yb and the actinides in our tests, it told rightly whether a magnet has a net moment or is an antiferromagnet in 29 of 41, and gave moments to 30 of 43 that have no magnetic order."}, "notes": ["The moments are spins alone, and a site's is that within a sphere whose radius is about 0.4 of its atom's shortest bond.", "A label such as Cm1 counts that element's sites, in the structure's order.", "The values with spin–orbit coupling rest on a further run, with no atom moved and the spins started along c. All the others leave it out. That run, and the one without it on the same k-points, are VASP's in r²SCAN, since our DFT code can't add it with our PAW files that hold 4f electrons in the core. VASP's hold them there too.", "The polarisation is averaged over about 0.1 eV.", "Nearly all the compounds of Cm from which the hull is built are copies of like elements' compounds, so a missing competing phase is likelier than usual.", "Pr is calculated as trivalent, with its 4f electrons held in the core, so their moment and levels are left out. Its PAW file is pslibrary's, regenerated with an added f projector that was set by agreement with VASP.", "The ground state's values with spin–orbit coupling are our DFT code's without it, plus the changes that VASP finds in r²SCAN, since our DFT code can't add it with our PAW files that hold 4f electrons in the core.", "r²SCAN can choose the wrong magnetic order in a metal."], "caution": "Some of these results are doubtful; see the notes after them.", "structure": {"cell": {"a": 6.205, "b": 10.747, "c": 6.205, "beta": 109.47}, "sites": [["Pr", "2a", 0, 0, 0], ["Cm", "2d", 0, 0.5, 0.5], ["Cm", "4g", 0, 0.3335, 0], ["Cm", "4h", 0, 0.1674, 0.5], ["N", "4i", 0.2559, 0, 0.7477], ["N", "8j", 0.2456, 0.3302, 0.7466]], "relaxed_in": "r²SCAN", "starting_structure": "a guess, made by putting other elements into another crystal's structure, with its cell estimated from like compounds, by learned potentials and a fit to DFT's volumes"}, "values": {"magnetic_order_without_4f_moments": "ferromagnetic", "kind_of_order_is_decided_in_this_method": true, "net_moment_without_4f_moments_μB_per_formula_unit": 34.94, "magnetisation_without_4f_moments_T": 2.09, "site_moments_without_4f_moments_μB": {"Pr": 0.07, "Cm1": 6.49, "Cm2": 6.52, "Cm3": 6.48, "N1": -0.15, "N2": -0.14}, "spin_polarisation_at_fermi_level_percent_without_4f_moments": 47, "with_spin_orbit": {"sizes_of_spin_moments_without_4f_moments_μB": {"Cm": 6.23, "N": 0.16}, "net_spin_moment_without_4f_moments_μB_per_formula_unit": 33.95}, "without_it_on_the_same_k_points": {"sizes_of_spin_moments_without_4f_moments_μB": {"Cm": 6.41, "N": 0.16}, "net_spin_moment_without_4f_moments_μB_per_formula_unit": 34.91}, "list_of_orders": [{"order": "parallel spins", "energy_meV_per_magnetic_atom": 0}, {"order": "spins opposed in half of the Cm3–Cm3 pairs at 3.58 Å, 1/4 of the Cm2–Cm3 pairs at 3.58 Å, none of the Cm1–Cm2 pairs at 5.07 Å and half of the Cm2–Cm3 pairs at 5.07 Å", "energy_meV_per_magnetic_atom": 12.9}, {"order": "spins opposed in half of the Cm3–Cm3 pairs at 3.58 Å, 3/4 of the Cm2–Cm3 pairs at 3.58 Å, none of the Cm1–Cm2 pairs at 5.07 Å and none of the Cm2–Cm3 pairs at 5.07 Å", "energy_meV_per_magnetic_atom": 15.1}, {"order": "spins opposed in none of the Cm3–Cm3 pairs at 3.58 Å, all of the Cm2–Cm3 pairs at 3.58 Å, all of the Cm1–Cm2 pairs at 5.07 Å and all of the Cm2–Cm3 pairs at 5.07 Å", "energy_meV_per_magnetic_atom": 39}]}, "ground_state": {"method": "r²SCAN", "program": "our DFT code", "energy_above_hull_meV_per_atom": 7}, "notes_on_the_results": {"notes": ["By their coarse meshes of k-points, the list's energies can be several meV off.", "The pairs that N bridges at over 140° are Cm–N–Cm at 5.07 Å (178°).", "This is the lowest state found from 28 collinear starts. The list's distances and energies, per Cm, are from rougher runs with fewer k-points, on the structure relaxed from parallel spins. With the two compared states relaxed and with the full k-points, the best other state of short period (spins opposed in half of the Cm3–Cm3 pairs at 3.58 Å, 3/4 of Cm2–Cm3 at 3.58 Å, none of Cm1–Cm2 at 5.07 Å and none of Cm2–Cm3 at 5.07 Å) lies 14.2 meV per Cm higher. An order that turns over less often, as with two layers up and two down, or unevenly, as with one spin in four, lies closer to parallel spins, at +12.5 meV per Cm with the full k-points, but isn't counted as the best other state. The list leaves out further states, from +15.9 up.", "It isn't a half-metal: the minority spin has a gap of 1.23 eV, but the Fermi level lies 0.12 eV above it."]}}